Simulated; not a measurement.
{"formula": "MgTa2O6", "space_group": "Pbcn", "property": "effective masses", "method": {"name": "r²SCAN without spin–orbit coupling or phonons, as the bare bands' conductivity masses, averaged over each edge's carriers at 300 K", "program": "The DFT code and BoltzTraP2 26.3.1", "known_error": "We have no test on bands as narrow as its holes', whose masses depend strongly on the functional, and whose real carriers often hop as small polarons, while in our tests the electrons' masses of 12 semiconductors were 8% off HSE06's."}, "notes": ["A carrier's mass is the harmonic mean over directions.", "The distance to the next band is the least at one k-point, among the states within 0.1 eV of the edge.", "Coordinates of k are in the reciprocal axes of the conventional cell.", "The remaining notes are on the crystal's structure and ground state.", "In a wide-gap oxide of Ti, V, Nb, Ta, Mo or W, the gap in r²SCAN is typically 0 to 15% below the measured edge of absorption, by our tests."], "structure": {"cell": {"a": 14.19, "b": 5.713, "c": 5.038}, "sites": [["Mg", "4c", 0, 0.1606, 0.25], ["Ta", "8d", 0.1598, 0.3215, 0.7424], ["O", "8d", 0.0793, 0.1155, 0.5902], ["O", "8d", 0.0962, 0.3952, 0.0712], ["O", "8d", 0.2442, 0.3745, 0.4176]], "relaxed_in": "r²SCAN", "starting_structure": "a guess, made by putting other elements into another crystal's structure, and relaxing or resizing it with learned potentials"}, "values": {"electron_mass_mₑ": 2.5, "electron_masses_by_direction_mₑ": {"along c": 1.3, "along b": 2.4, "along a": 18}, "electron_density_of_states_mass_mₑ": 4.7, "effective_density_of_conduction_states_at_300_K_per_cm3": 2.5e+20, "conduction_bottom_at": "near k = (0, 0, 0.44)", "distance_to_the_next_conduction_band_eV": 0.0, "hole_mass_mₑ": 4.5, "hole_masses_by_direction_mₑ": {"along c": 3.4, "along b": 4.0, "along a": 8.6}, "hole_density_of_states_mass_mₑ": 5.5, "effective_density_of_valence_states_at_300_K_per_cm3": 3.2e+20, "valence_top_at": "Γ", "distance_to_the_next_valence_band_eV": 0.0}, "ground_state": {"method": "r²SCAN", "program": "dft", "energy_above_hull_meV_per_atom": 0, "magnetic_order": "none"}, "run_times": {"this_property": ["r²SCAN single point with band energies, 6 runs (36 atoms, 24 k-points): from 10 s (bands at 33 k-points) to 55 s (bands at 320 k-points) on 16 vCPUs (AMD EPYC), summing to 3.4 min.", "r²SCAN single point with band energies (36 atoms, 24 k-points, bands at 1 k-point): 19 s on 4 vCPUs (AMD EPYC).", "BoltzTraP2, band interpolation and Boltzmann transport (36 atoms, 18 bands, 511 irreducible k-points): 15 s on 4 vCPUs (Intel Xeon).", "Together these used 57 vCPU-minutes."]}}